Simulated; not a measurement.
{"title": "Diffusion of I through NiAl, as an interstitial", "series": ["I in intermetallic compounds, between the sites", "Light impurities in NiAl, between the sites"], "method": "Plane-wave PAW DFT in VASP 6.6.1, in a neutral periodic cell of the ideal crystal, of fixed size, with no spin–orbit coupling. The supercells have no spin, though PBEsol tested the guest's main structures for a moment. The learned potentials PET-OMat-S 1.0 and PET-MAD-S 1.6 proposed structures and shaped the optimiser's steps, and give none of the values. r²SCAN relaxed them with quicker settings: a coarse 2×2×2 k-mesh, a smearing of 0.2 eV, a cutoff of 400 eV, and softer PAW datasets, some with fewer semicore shells. Those also gave the guest's force constants, by central differences with the host held still. Its final energies are single points at 500 eV, with the recommended or harder datasets, on a 5×5×5 mesh in the coarse mesh's density (Harris's energy), extrapolated from a smearing of 0.1 eV to none. For those each structure was given any symmetry that it had within 0.1 Å, and stretched to those datasets' lattice, which was relaxed at 800 eV. r²SCAN+rVV10, PBEsol and RPBE gave single points at those structures on the coarse mesh, stretched to each one's own lattice (for r²SCAN+rVV10 only to first order, by the pressure), and take r²SCAN's correction for the mesh and its force constants. Each relaxed its own gases and elements.", "search": "Between them the potentials found 46 forms and tried 211 paths. r²SCAN's runs on those that could matter numbered 84 for single points, 8 for relaxations and 14 for searches for saddles. Each new saddle that converged was followed down to its ends. Twenty random cases were searched again, harder and from another seed but with the same potentials. They gave no path that was over 0.02 eV (1%) lower. The guest may push out a host atom that stays near, but the crystal has no other defect. In a real film, grain boundaries are often much faster than the lattice.", "definitions": "A migration barrier is the highest saddle of the lowest path found on which the guest can travel without end in those directions, over its lowest form. Directions are on the conventional cell's three axes. The diffusivity is a lone interstitial's, from harmonic transition-state theory for each hop found, summed over the crystal's network of them. It counts only the guest's own vibrations, and leaves out the host's, tunnelling, recrossing, expansion, melting and changes of phase. The theory fails where a barrier is under a few kT, and an error of 0.1 eV is 0.75 decades at 400 °C. The activation energy and D₀ are those of the tangent to ln D against 1/kT. The permeability is the interstitials' steady flux times a film's thickness, with 1 bar of each named gas on one side and no guest on the other. It assumes a dilute solution, surfaces in equilibrium with the gases, and that no compound of the guest forms, so under a reactive gas it's only a coefficient, to be scaled down to the guest's real activity. A relaxation volume is the defect's swelling of the crystal at a fixed shape: the rise in the cell's pressure times its volume, over the bulk modulus for an even scaling of the perfect crystal. A free crystal's can differ much where the crystal is anisotropic or its atoms shift under pressure, and a small one even in sign. The strain energy is roughly what the even swelling would release, and hasn't been taken off.", "known_errors": "We found no sound measurement for this sort of guest and host, so these values are unchecked. In tests, a still finer mesh moved barriers by up to 0.04 eV (3%) in eight cases, harder datasets at 600 eV by up to 0.01 eV (1%) in six, and a self-consistent density by as much in five. The fine mesh's own correction can be 0.2 eV (about 10%), so the path that the coarse one chose may not be quite the lowest. The cell's size wasn't tested. Relaxation volumes come from the coarse mesh, and were up to 12% off for five interstitials, and probably about 20% for copper's vacancy, though one doubtful test gave 50%. A hop that seemed to lie well under the highest had only one single point, which can miss its top.", "doubts": ["Some of these results are doubtful; see the notes after them."], "host": {"name": "NiAl", "structure": "CsCl type", "space_group": "Pm-3m (221)", "r²SCAN lattice constants, Å": [2.862, 2.862, 2.862], "r²SCAN bulk modulus, under a uniform stretch with no relaxation, GPa": 180, "supercell": "108 sites, about 12 Å or more from their images", "formation energy, eV per atom": {"r²SCAN": -0.69, "r²SCAN+rVV10": -0.69, "PBEsol": -0.68, "RPBE": -0.64}, "r²SCAN mean Bader charges, e": {"Ni": -1.88, "Al": 1.88}}, "traps": "In r²SCAN, the Al vacancy binds this guest by 7.02 eV. That vacancy isn't a plain one: when alone a host atom takes another element's site. In r²SCAN, the Ni vacancy binds this guest by 4.25 eV. With vacancies in equilibrium, r²SCAN has at most about 10^-33 of the guests as interstitials at 400 °C. So a measured diffusivity would be that much lower, unless the guest moves faster with vacancies, which wasn't calculated. Such traps lower the effective diffusivity, but not the steady permeation by interstitials.", "values": {"migration barrier in all three dimensions, eV": {"static": {"r²SCAN": 0.62, "r²SCAN+rVV10": 0.64, "PBEsol": 0.6, "RPBE": 0.54}, "with zero-point energies": {"r²SCAN": 0.62, "r²SCAN+rVV10": 0.63, "PBEsol": 0.59, "RPBE": 0.53}}, "agreement": "r²SCAN, r²SCAN+rVV10, PBEsol and RPBE put the lowest static barrier from 0.54 to 0.64 eV, a spread of 16% of r²SCAN's value.", "diffusivity": {"log₁₀ D, with D in m²/s": {"100 °C": {"r²SCAN": -16.3, "r²SCAN+rVV10": -16.5, "PBEsol": -15.7, "RPBE": -14.8}, "400 °C": {"r²SCAN": -12.6, "r²SCAN+rVV10": -12.7, "PBEsol": -12.3, "RPBE": -11.8}, "800 °C": {"r²SCAN": -11.0, "r²SCAN+rVV10": -11.0, "PBEsol": -10.7, "RPBE": -10.4}}, "activation energy at 400 °C, eV": {"r²SCAN": 0.61, "r²SCAN+rVV10": 0.62, "PBEsol": 0.56, "RPBE": 0.5}, "log₁₀ D₀ at 400 °C, with D₀ in m²/s": {"r²SCAN": -8.1, "r²SCAN+rVV10": -8.1, "PBEsol": -8.1, "RPBE": -8.0}}, "log₁₀ of the permeability, in atoms m⁻¹ s⁻¹": {"under I₂": {"100 °C": {"r²SCAN": -126.2, "r²SCAN+rVV10": -123.8, "PBEsol": -109.9, "RPBE": -112.7}, "400 °C": {"r²SCAN": -62.1, "r²SCAN+rVV10": -60.7, "PBEsol": -53.0, "RPBE": -54.5}, "800 °C": {"r²SCAN": -32.3, "r²SCAN+rVV10": -31.4, "PBEsol": -26.5, "RPBE": -27.5}}, "under HI and H₂": {"100 °C": {"r²SCAN": -127.9, "r²SCAN+rVV10": -125.4, "PBEsol": -111.7, "RPBE": -113.9}, "400 °C": {"r²SCAN": -63.2, "r²SCAN+rVV10": -61.8, "PBEsol": -54.2, "RPBE": -55.4}, "800 °C": {"r²SCAN": -33.1, "r²SCAN+rVV10": -32.3, "PBEsol": -27.5, "RPBE": -28.2}}}}, "the lowest form, in r²SCAN": {"form": "The guest is on a site of Al, 0.07 Å from its centre. Site with no atom of its own within 0.7 Å: Ni (2.4 Å from the guest). An atom of Al (4.8 Å from the guest) stands on a site of Ni. An atom of Ni (2.6 Å from the guest) lies off the sites, or shares one. An atom of Ni (2.8 Å from the guest) lies off the sites, or shares one.", "guest's nearest atoms' distances, Å": {"Ni": [2.58, 2.59, 2.59, 2.6, 2.63, 2.66, 2.66, 2.67, 2.8], "Al": [2.89, 2.98, 2.99, 3.0, 3.07, 3.07]}, "guest's Bader charge, e": -0.28, "guest's Bader volume, Å³": 19.6, "quanta of the guest's vibrations, meV": [14, 16, 16], "relaxation volume, Å³": 37.4, "strain energy of the fixed cell, eV": 0.62, "atoms around the guest (x y z from it, Å)": "Ni -1.53 1.50 -1.44; Ni 2.05 -0.69 -1.43; Ni -1.52 1.48 1.48; Ni 1.43 -1.48 1.60; Ni 1.44 1.53 1.58; Ni 1.49 1.64 -1.47; Ni -1.62 -1.52 -1.47; Ni -1.57 -1.46 1.60; Ni 0.69 -2.31 -1.44; Al -0.02 -0.01 -2.89; Al -0.03 2.98 0.04; Al -2.99 -0.02 0.04; Al -0.05 0.01 3.00; Al 3.05 0.17 0.31; Al -0.24 -3.04 0.40"}, "the highest saddle for travel in all three dimensions, in r²SCAN": {"on a hop in which": "an atom of Al moves 0.74 Å and an atom of Ni moves 0.74 Å", "form": "The guest is on a site of Al, 0.32 Å from its centre. Sites with no atom of their own within 0.7 Å: Ni (2.8 Å from the guest), Al (3.2 Å from the guest). An atom of Al (2.6 Å from the guest) lies off the sites, or shares one. An atom of Ni (3.4 Å from the guest) lies off the sites, or shares one. An atom of Al (3.6 Å from the guest) lies off the sites, or shares one.", "guest's nearest atoms' distances, Å": {"Ni": [2.4, 2.47, 2.48, 2.64, 2.71, 2.77, 2.85], "Al": [2.59, 2.75, 2.89, 2.93, 3.04, 3.06]}, "guest's Bader charge, e": -0.57, "guest's Bader volume, Å³": 20.6, "quanta of the guest's vibrations, meV": [15, 17, 23], "relaxation volume, Å³": 38.4, "strain energy of the fixed cell, eV": 0.65, "atoms around the guest (x y z from it, Å)": "Ni -1.45 1.52 -1.17; Ni -1.38 -1.63 -1.23; Ni 1.66 1.39 -1.20; Al 1.05 -0.86 2.20; Ni 1.69 -1.63 -1.22; Ni -1.43 1.48 1.77; Al 0.14 -0.09 -2.74; Ni -1.37 -1.44 1.93; Ni 1.56 1.45 1.89; Al -2.87 -0.05 0.33; Al 0.11 2.91 0.33; Al 0.06 -3.02 0.31; Al 3.04 -0.14 0.35; Ni 2.09 -2.38 1.27"}, "path": {"about": "These hops can be repeated without end, with any steps between forms that differ by under 0.35 Å, which are taken to have no barrier and aren't listed. Energies here are r²SCAN's with the quicker settings, which can be 0.1 eV or more off, over form A, which is the lowest. A form with no energy wasn't fully relaxed in DFT, and its shape may be a learned potential's. A is in none of these hops, so the barrier includes their forms' height over it, and reaching them from A may cost more.", "forms": {"A": {"energy, eV": 0.0, "form": "The guest is on a site of Al, 0.07 Å from its centre. Site with no atom of its own within 0.7 Å: Ni (2.4 Å from the guest). An atom of Al (4.8 Å from the guest) stands on a site of Ni. An atom of Ni (2.6 Å from the guest) lies off the sites, or shares one. An atom of Ni (2.8 Å from the guest) lies off the sites, or shares one.", "guest's nearest atoms' distances, Å": {"Ni": [2.58, 2.59, 2.59, 2.6, 2.63, 2.66, 2.66, 2.67, 2.8], "Al": [2.89, 2.98, 2.99, 3.0, 3.07, 3.07]}}, "B": {"energy, eV": 0.33, "form": "The guest is on a site of Al, 0.19 Å from its centre. Site with no atom of its own within 0.7 Å: Ni (4.9 Å from the guest). An atom of Al (2.7 Å from the guest) stands on a site of Ni. An atom of Ni (3.9 Å from the guest) lies off the sites, or shares one. An atom of Ni (5.7 Å from the guest) lies off the sites, or shares one.", "guest's nearest atoms' distances, Å": {"Ni": [2.45, 2.51, 2.57, 2.58, 2.64, 2.66, 2.67], "Al": [2.72, 2.89, 2.89, 2.89, 2.93, 3.09]}}, "C": {"energy, eV": null, "form": "The guest is on a site of Al, 0.23 Å from its centre. Site with no atom of its own within 0.7 Å: Al (4.2 Å from the guest). An atom of Al (2.6 Å from the guest) stands on a site of Ni. An atom of Ni (3.5 Å from the guest) lies off the sites, or shares one. An atom of Al (4.6 Å from the guest) lies off the sites, or shares one.", "guest's nearest atoms' distances, Å": {"Ni": [2.42, 2.5, 2.52, 2.66, 2.66, 2.68, 2.79], "Al": [2.65, 2.8, 2.88, 2.94, 3.03, 3.09]}}, "D": {"energy, eV": 0.5, "form": "The guest is on a site of Al, 0.62 Å from its centre. Sites with no atom of their own within 0.7 Å: Ni (3.0 Å from the guest), Al (3.5 Å from the guest). An atom of Al (2.5 Å from the guest) lies off the sites, or shares one. An atom of Ni (3.6 Å from the guest) lies off the sites, or shares one. An atom of Al (4.0 Å from the guest) lies off the sites, or shares one.", "guest's nearest atoms' distances, Å": {"Ni": [2.35, 2.41, 2.41, 2.58, 2.8, 3.04, 3.04], "Al": [2.46, 2.6, 2.91, 2.91]}}, "E": {"energy, eV": 0.52, "form": "The guest is on a site of Al, 0.5 Å from its centre. Sites with no atom of their own within 0.7 Å: Ni (2.9 Å from the guest), Al (3.3 Å from the guest). An atom of Al (2.5 Å from the guest) lies off the sites, or shares one. An atom of Ni (3.4 Å from the guest) lies off the sites, or shares one. An atom of Al (4.1 Å from the guest) lies off the sites, or shares one.", "guest's nearest atoms' distances, Å": {"Ni": [2.38, 2.41, 2.46, 2.55, 2.78, 2.92, 3.05], "Al": [2.51, 2.66, 2.89, 2.95, 3.04]}}, "F": {"energy, eV": 0.44, "form": "The guest lies 1.35 Å from the nearest site, which is one of Al. Sites with no atom of their own within 0.7 Å: Al (1.3 Å from the guest), Al (1.6 Å from the guest). An atom of Al (2.4 Å from the guest) lies off the sites, or shares one. An atom of Al (2.4 Å from the guest) lies off the sites, or shares one.", "guest's nearest atoms' distances, Å": {"Ni": [2.26, 2.39, 2.39, 2.64], "Al": [2.36, 2.38]}}}, "hops": [{"from": "B", "to": "C", "top, eV": null, "note": "No saddle was shown to join these forms. The path is a learned potential's or a straight one, which DFT checked only by single points."}, {"from": "C", "to": "D", "in which": "an atom of Al moves 0.74 Å and an atom of Ni moves 0.74 Å", "top, eV": 0.58}, {"from": "E", "to": "F", "in which": "an atom of Al moves 1.02 Å and the guest moves 0.86 Å", "top, eV": 0.52}, {"from": "F", "to": "E", "in which": "an atom of Al moves 1.02 Å and the guest moves 0.86 Å", "top, eV": 0.52}, {"from": "D", "to": "C", "in which": "an atom of Al moves 0.74 Å and an atom of Ni moves 0.74 Å", "top, eV": 0.58}, {"from": "C", "to": "B", "top, eV": null, "note": "No saddle was shown to join these forms. The path is a learned potential's or a straight one, which DFT checked only by single points."}, {"from": "B", "to": "B", "in which": "an atom of Ni moves 1.0 Å and an atom of Ni moves 0.89 Å", "top, eV": 0.42}]}, "notes_on_the_results": {"doubts": ["In the lowest interstitial at least one of the host's atoms has left its own site, which may take a high barrier. The values assume that such an atom stays near, though it may go off altogether and leave the guest with a vacancy.", "The fixed cell holds 0.62 eV of strain with the lowest interstitial, and in a larger one its energy would probably be lower by half of that or more.", "The fixed cell holds 0.65 eV of strain with the highest saddle, and in a larger one its energy would probably be lower by half of that or more.", "At a limiting saddle it's mostly the host's atoms that move, so its prefactor assumes a quantum of 20 meV for them.", "The barrier rests on a hop that DFT checked only by single points, as no descent from a saddle confirmed it. Without that hop the quicker settings give 0.63 eV, in place of 0.58."]}, "run_times": ["a perfect crystal, relaxed in r²SCAN in VASP, 4 runs (1 to 2 atoms): 49 to 99 s each on 32 vCPUs (AMD EPYC).", "a perfect crystal, relaxed in PBEsol in VASP, 3 runs (1 to 2 atoms): 27 to 43 s each on 32 vCPUs (AMD EPYC, Intel Xeon).", "a perfect crystal, relaxed in RPBE in VASP, 3 runs (1 to 2 atoms): 27 to 74 s each on 32 vCPUs (AMD EPYC, Intel Xeon).", "a perfect crystal, relaxed in r²SCAN+rVV10 in VASP, 3 runs (1 to 2 atoms): 52 to 110 s each on 32 vCPUs (AMD EPYC, Intel Xeon).", "a reference gas, relaxed in r²SCAN in VASP, with its vibrations, 3 runs (2 atoms): 191 to 381 s each on 16 vCPUs (AMD EPYC, Intel Xeon).", "a reference gas, relaxed in PBEsol in VASP, with its vibrations, 3 runs (2 atoms): 65 to 195 s each on 16 vCPUs (AMD EPYC).", "a reference gas, relaxed in RPBE in VASP, with its vibrations, 3 runs (2 atoms): 65 to 102 s each on 16 vCPUs (AMD EPYC).", "a reference gas, relaxed in r²SCAN+rVV10 in VASP, with its vibrations, 3 runs (2 atoms): 435 to 550 s each on 16 vCPUs (AMD EPYC, Intel Xeon).", "single points in r²SCAN and r²SCAN+rVV10 in VASP, with Bader charges by critic2, and r²SCAN's levels on the fine mesh, 9 runs (108 to 109 atoms): 1,374 to 5,433 s each on 32 vCPUs (AMD EPYC, Intel Xeon).", "a PBEsol single point in VASP, on the coarse mesh, 9 runs (108 to 109 atoms): 529 to 979 s each on 16 vCPUs (AMD EPYC, Intel Xeon).", "a RPBE single point in VASP, on the coarse mesh, 9 runs (108 to 109 atoms): 580 to 1,152 s each on 16 vCPUs (AMD EPYC, Intel Xeon).", "a search for forms and paths with the learned potential PET-OMat-S 1.0, which only proposes structures (109 atoms): 810 s on 8 vCPUs (AMD EPYC).", "a search for forms and paths with the learned potential PET-MAD-S 1.6, which only proposes structures (109 atoms): 3,276 s on 8 vCPUs (AMD EPYC).", "the choice of the next runs, with any further paths from the learned potential PET-OMat-S 1.0, 20 runs: 4 to 252 s each on 4 vCPUs (AMD EPYC, Intel Xeon).", "a r²SCAN single point in VASP, to screen a proposed structure, 84 runs (109 atoms): 320 to 2,496 s each on 16 vCPUs (AMD EPYC, Intel Xeon).", "a r²SCAN relaxation in VASP, with the guest's force constants, 8 runs (109 atoms): 1,569 to 3,281 s each on 32 vCPUs (AMD EPYC, Intel Xeon).", "a r²SCAN search for a saddle in VASP, with the guest's force constants and a descent to its ends, 12 runs (109 atoms): 2,463 to 14,293 s each on 32 vCPUs (AMD EPYC, Intel Xeon).", "a r²SCAN search for a saddle in VASP, from an elastic band, with the guest's force constants and a descent to its ends, 2 runs (109 atoms): 2,897 to 10,404 s each on 32 vCPUs (AMD EPYC, Intel Xeon).", "PBEsol single points in VASP, with and without spin, 2 runs (109 atoms): 1,371 to 1,831 s each on 16 vCPUs (AMD EPYC)."]}